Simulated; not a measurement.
{"series": "Adsorption of the carboxylic acids, RCOOH, on β-Si₃N₄(0001) with 6.0 NH₂ and 6.0 NH per nm²", "what_changes": "the group R", "about": "These values are gathered from the members' own records, and the series may have further members that aren't given here. A pair of members is compared in the methods that have both. The methods disagree on it if two put it in opposite orders, each by more than any stated margin, and it's otherwise too close to tell if one is within that margin. Signs are counted likewise. A percentage is null where the mean size is within the margin. Agreement between methods doesn't show that they're right.", "quantities": [{"quantity": "adsorption energy, in eV", "methods_and_checks": ["Plane-wave PAW DFT, with one adsorbate in a periodic slab's cell. A learned potential proposed the poses, r²SCAN+rVV10 relaxed the best, and the other functionals took its lowest structure, which they relaxed again on metals and left as it was elsewhere, so another form may be lower in them. Each value is for the lowest structure found in which the adsorbate stays whole, counted from the clean slab and the free adsorbate, and is negative for binding. A member that reacted in every start, or in effect in its lowest structure, is missing. Reactions weren't searched for and no barrier was calculated, so a member with no remark on a lower product may be only metastable too. Members can also differ in their cell, as each one's coverage shows, and unlike surfaces in their slab's thickness and in how fully they're ended."], "members": [{"member": "HCOOH", "note": "0.7 per nm²; hydrogen-bonded; its class is unchecked against measurements", "r²SCAN+rVV10": -0.76, "rev-vdW-DF2": -0.7, "RPBE-D3": -0.74, "HSE06-D3": -0.74, "ωB97M-V": -0.65}, {"member": "AcOH", "note": "0.7 per nm²; hydrogen-bonded; its class is unchecked against measurements", "r²SCAN+rVV10": -0.76, "rev-vdW-DF2": -0.69, "RPBE-D3": -0.72, "HSE06-D3": -0.74, "ωB97M-V": -0.67}, {"member": "EtCOOH", "note": "0.7 per nm²; hydrogen-bonded; its class is unchecked against measurements", "r²SCAN+rVV10": -0.78, "rev-vdW-DF2": -0.7, "RPBE-D3": -0.75, "HSE06-D3": -0.77, "ωB97M-V": -0.71}, {"member": "tBuCOOH", "note": "0.7 per nm²; hydrogen-bonded; its class is unchecked against measurements", "r²SCAN+rVV10": -0.88, "rev-vdW-DF2": -0.79, "RPBE-D3": -0.83, "HSE06-D3": -0.86, "ωB97M-V": -0.81}, {"member": "CF3COOH", "note": "0.7 per nm²; no bond to the surface; the search also met a lower product of a reaction, at -1.23 eV in r²SCAN+rVV10; its class is unchecked against measurements; its own record has a doubt. It stayed whole in no hydrogen-bonded structure, so this value doesn't compare with those of hydrogen-bonded acids.", "r²SCAN+rVV10": -0.39, "rev-vdW-DF2": -0.3, "RPBE-D3": -0.3, "HSE06-D3": -0.32, "ωB97M-V": -0.38}], "agreement": {"margin": 0.05, "all methods": {"on_each_member's_sign": {"agree": 5, "disagree": 0}, "on_each_pair's_order": {"agree": 7, "disagree": 0, "too_close_to_tell": 3}}, "rev-vdW-DF2 against r²SCAN+rVV10": {"on_each_member's_sign": {"agree": 5, "disagree": 0}, "on_each_pair's_order": {"agree": 7, "disagree": 0, "too_close_to_tell": 3}, "mean_difference": 0.078, "mean_absolute_difference_as_percent_of_the_mean_size": 10.9, "mean_absolute_difference_in_changes_between_members_as_percent_of_their_mean_size": 8.0}, "RPBE-D3 against r²SCAN+rVV10": {"on_each_member's_sign": {"agree": 5, "disagree": 0}, "on_each_pair's_order": {"agree": 7, "disagree": 0, "too_close_to_tell": 3}, "mean_difference": 0.046, "mean_absolute_difference_as_percent_of_the_mean_size": 6.4, "mean_absolute_difference_in_changes_between_members_as_percent_of_their_mean_size": 16.0}, "HSE06-D3 against r²SCAN+rVV10": {"on_each_member's_sign": {"agree": 5, "disagree": 0}, "on_each_pair's_order": {"agree": 7, "disagree": 0, "too_close_to_tell": 3}, "mean_difference": 0.028, "mean_absolute_difference_as_percent_of_the_mean_size": 3.9, "mean_absolute_difference_in_changes_between_members_as_percent_of_their_mean_size": 12.0}, "ωB97M-V against r²SCAN+rVV10": {"on_each_member's_sign": {"agree": 5, "disagree": 0}, "on_each_pair's_order": {"agree": 7, "disagree": 0, "too_close_to_tell": 3}, "mean_difference": 0.07, "mean_absolute_difference_as_percent_of_the_mean_size": 9.8, "mean_absolute_difference_in_changes_between_members_as_percent_of_their_mean_size": 22.0}}}]}